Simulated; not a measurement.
{"material": "P6₃22 BaAl₂O₄(0001) on R-3 NiTiO₃(0001)", "family": "junctions of semiconductors and insulators", "design": {"substrate": "NiTiO3", "film": "BaAl2O4", "fit": 1}, "method": "One abrupt interface between two stoichiometric slabs in vacuum, at 0 K, with the film strained to the substrate. Indices are on the axes of each space group's standard setting. Each crystal was relaxed beforehand in r²SCAN+rVV10 in VASP. The learned potential PET-MAD ranked its faces and endings, and with D3 chose the arrangement, and but for magnetic metals and some other magnets set the film's thinning and inner displacements and each slab's far face, which DFT holds as they are. r²SCAN+rVV10 in our DFT code (PAW, 480 eV, dipole correction) relaxed up to 6 Å on each side of the interface, and the same atoms of each slab alone, for up to three pairs of endings. The values are those of the pair with the highest work of separation less the cost of its two cuts, which is the potential's less what the bare slabs gain in DFT. Band edges are those of the unstrained bulk crystals in HSE06, plus any spin–orbit shift from r²SCAN in VASP, lined up by the atoms' potentials in each slab's middle, and followed to the interface along any field there.", "check_against_measurements": {"summary": "The valence offsets were compared with published measurements on 103 pairs, whatever face was measured, and the conduction offsets on 40, many of them derived from measured gaps. They were 0.91 and 0.93 eV off (root mean square). Half of the valence offsets were within 0.38 eV, but 19 missed by over 1 eV, and the worst by 3.9 eV. Sorted afterwards, those with a face that is said to be made neutral by a partly filled plane, or with a warning of a field, did no better than predicting no change, and those with a gap of over 6 eV were about 1.2 eV off. The work and the dipole are unchecked. About a fifth of the library was added after this comparison: most of its magnets, ordered alloys and semimetals, every crystal of over 24 atoms, and those with Pr, Nd or a noble gas.", "properties": {"valence offset": {"bar": "missed, with a mean error in a change of 0.92 eV, against a bar of 0.35 and 1.76 for predicting no change", "least_change_taken_as_resolved": "0.95 eV"}, "conduction offset": {"bar": "missed, with a mean error in a change of 0.70 eV, against a bar of 0.35 and 1.42 for predicting no change", "least_change_taken_as_resolved": "0.95 eV"}}}, "known_limit": "Our DFT code often warns that a k-mesh, which is shifted off Γ, lacks the crystal's symmetry. For 107 bulk crystals with that warning, the HSE06 gaps were within 0.1 eV of VASP's. Its effect on the slabs is untested.", "warnings": ["HSE06 can miss a magnet's gap by over 1 eV. It makes those of iron(III)'s and chromium(III)'s oxides too wide, and those of manganese(II)'s compounds too narrow.", "Nothing tests how far the two crystals would react in time, or whether this interface could be grown. Other faces, endings or oxygen contents can give very different values."], "substrate": {"formula": "NiTiO3", "space_group": "R-3", "lattice_lengths_A": [5.018, 5.018, 13.658], "face": "(0001)", "cells_in_the_ending": 1, "outer_planes_before_relaxing": "Ni, O₃ at 0.9 Å, Ti at 1.7 Å, Ti at 2.4 Å", "on_the_relaxed_bare_face": "each element's outermost atom lies at a depth of 0.0 Å for Ni, 0.5 Å for O and 1.3 Å for Ti", "hse06_gap_eV": 4.17, "r2scan_rvv10_gap_without_spin_orbit_coupling_eV": 2.34, "spin_orbit_coupling_included": false, "bare_ionisation_energy_eV": 6.54, "bare_electron_affinity_eV": 2.37}, "film": {"formula": "BaAl2O4", "space_group": "P6_322", "lattice_lengths_A": [5.183, 5.183, 8.867], "face": "(0001)", "cells_in_the_ending": 1, "outer_planes_before_relaxing": "Al, O₃ at 0.5 Å, Al at 1.0 Å, BaO at 2.7 Å", "on_the_relaxed_bare_face": "each element's outermost atom lies at a depth of 0.0 Å for Al, 0.2 Å for O and 2.5 Å for Ba", "note": "The lattice lengths are the unstrained crystal's, and the bare levels the strained film's.", "hse06_gap_eV": 5.63, "r2scan_rvv10_gap_without_spin_orbit_coupling_eV": 4.43, "spin_orbit_coupling_included": true, "bare_ionisation_energy_eV": 6.99, "bare_electron_affinity_eV": 1.35}, "fit": "1 cell of BaAl₂O₄(0001) on 1 of NiTiO₃(0001), with [11-20] along [2-1-10], in 21.8 Å² and 75 atoms; the film is strained by −3.2% and −3.2% in the plane and +1.7% along its normal", "values": {"valence_offset_eV": -0.32, "conduction_offset_eV": 1.15, "work_of_separation_J_per_m2": 3.25, "shortest_distance_across_A": 2.05, "interface_dipole_eV": 0.13, "alignment": "straddling (type I), with the lower conduction edge in NiTiO₃ and the higher valence edge in NiTiO₃"}, "standard_errors": {}, "definitions": {"valence_offset_eV": "The film's valence edge less the substrate's.", "conduction_offset_eV": "The film's conduction edge less the substrate's.", "work_of_separation_J_per_m2": "The energy to part the interface into two relaxed slabs, with the film still strained.", "shortest_distance_across_A": "The shortest distance between an atom of the substrate and one of the film.", "interface_dipole_eV": "How far joining raises the film's levels against the substrate's, from where a common vacuum level puts them."}, "search": ["the learned potential PET-MAD, with D3's dispersion, relaxed 64 placings of 2 pairs of endings, and has a work of separation of 3.42 J/m² for this one", "NiTiO₃ ends, before relaxing and in one cell of its face, in Ni, O₃ at 0.9 Å, Ti at 1.7 Å, Ti at 2.4 Å", "BaAl₂O₄ ends, before relaxing and in one cell of its face, in Al, O₃ at 0.5 Å, Al at 1.0 Å, BaO at 2.7 Å", "BaAl₂O₄ is chiral, and the search may have laid it in either hand", "the potential has no spin, and was given Mg in place of Ni"], "other_endings": ["in the same DFT with BaAl₂O₄ ending in BaO, Al at 1.7 Å, O₃ at 2.2 Å, Al at 2.7 Å, which ranks 1.47 J/m² behind: valence offset −0.37 eV, conduction offset +1.10 eV, dipole −1.09 eV and work of separation 1.78 J/m², with a bare ionisation energy of 5.81 eV for BaAl₂O₄ and O–Ni nearest across (its joined cell's furthest atom, of Ni, moved 0.39 Å)"], "bonding": "shortest distance across 2.05 Å (O–Ni, the film's atom first); contacts within 1.17 times their covalent radii and 0.7 Å of both atoms' shortest: O–Ni 13.8 per nm² at 2.05 Å, Al–O 13.8 per nm² at 2.06 Å", "magnetism": ["bulk NiTiO₃ is antiferromagnetic, with 1.6 µB on Ni, which came lowest from 8 collinear starts in VASP's r²SCAN before it was relaxed, by 3 meV for each magnetic atom; longer and non-collinear orders weren't tried, and the real crystal's may differ", "in our DFT code's spheres, which differ from VASP's, its magnetic atoms nearest the interface have 1.6 µB on Ni, against 1.5 µB on Ni at the bare face; inside the slab they have 1.6 µB on Ni", "NiTiO₃'s cells are counted as magnetic ones, and its slab's moments needn't cancel", "with spins started as in the bulk, the joined cell has 0.0 µB, and its parts 0.0"], "moments_of_the_structures_atoms_bohr_magnetons": [1.55, 0.08, 0.08, 0.08, 0.01, -0.04, -0.07, -0.07, -0.07, -1.62, -1.63, -0.07, -0.07, -0.07, -0.04, 0.05, 0.07, 0.07, 0.07, 1.61, 1.62, 0.07, 0.07, 0.07, 0.05, -0.04, -0.07, -0.07, -0.07, -1.62, -1.62, -0.07, -0.07, -0.07, -0.04, 0.01, 0.02, 0.02, 0.02, 1.64, -0.0, 0.0, -0.0, -0.0, -0.0, -0.0, -0.0, 0.0, -0.0, -0.0, -0.0, -0.0, -0.0, 0.0, 0.0, -0.0, -0.0, 0.0, 0.0, 0.0, 0.0, 0.0, 0.0, 0.0, 0.0, 0.0, 0.0, 0.0, -0.0, 0.0, 0.0, 0.05, 0.05, 0.05, -0.0], "structure": {"cell_A": [[5.018, 0.0, 0.0], [2.509, 4.346, 0.0], [0.0, 0.0, 53.76]], "symbols": "Ni O O O Ti Ti O O O Ni Ni O O O Ti Ti O O O Ni Ni O O O Ti Ti O O O Ni Ni O O O Ti Ti O O O Ni Ba O Al O O O Al Ba O Al O O O Al Ba O Al O O O Al Ba O Al O O O Al Ba O Al O O O Al", "substrate_atoms": 40, "positions_from_the_learned_potential_A": [[2.51, 1.45, 7.4], [6.64, 3.08, 7.76], [4.36, 1.4, 7.76], [4.05, 4.21, 7.76], [5.02, 2.9, 8.59], [7.53, 4.35, 9.1], [5.86, 4.21, 9.97], [5.74, 1.51, 9.97], [3.46, 2.97, 9.97], [2.51, 1.45, 10.93], [5.02, 2.9, 11.45], [1.69, 0.14, 12.4], [1.79, 2.81, 12.4], [4.05, 1.39, 12.4], [2.51, 4.35, 13.19], [2.51, 1.45, 13.81], [0.82, 1.31, 14.6], [3.23, 2.98, 14.6], [3.48, 0.06, 14.6], [5.02, 2.9, 15.55], [5.02, 0.0, 16.0], [4.2, 1.59, 16.95], [4.3, 4.26, 16.95], [6.56, 2.84, 16.95], [2.51, 1.45, 17.74], [5.02, 2.9, 18.36], [3.33, 2.76, 19.15], [3.23, 0.09, 19.15], [0.97, 1.51, 19.15], [5.02, 0.0, 20.07], [2.51, 1.45, 20.64], [6.7, 3.06, 21.56], [4.32, 1.36, 21.56], [4.04, 4.27, 21.56], [5.02, 2.9, 22.35], [2.51, 4.34, 22.98], [5.85, 4.15, 23.79], [5.69, 1.55, 23.79], [3.52, 2.99, 23.79], [2.51, 1.44, 24.85], [2.51, 1.44, 46.14], [2.5, 4.34, 46.36], [2.51, 4.34, 44.62], [6.68, 2.93, 44.03], [4.16, 4.31, 44.03], [4.22, 1.44, 44.03], [5.02, 2.89, 43.53], [2.51, 1.44, 41.78], [5.01, 2.89, 41.78], [5.02, 2.89, 40.03], [5.81, 1.44, 39.53], [5.87, 4.31, 39.52], [3.37, 2.93, 39.52], [2.51, 4.34, 39.02], [2.51, 1.44, 37.27], [2.51, 4.34, 37.27], [2.51, 4.34, 35.52], [6.67, 2.93, 35.02], [4.16, 4.31, 35.02], [4.22, 1.44, 35.02], [5.02, 2.89, 34.51], [2.51, 1.44, 32.76], [5.02, 2.89, 32.76], [5.02, 2.89, 31.01], [5.81, 1.44, 30.51], [5.87, 4.31, 30.51], [3.37, 2.93, 30.51], [2.51, 4.34, 29.99], [2.51, 1.44, 28.29], [2.51, 4.34, 28.24], [2.51, 4.34, 26.48], [6.64, 2.88, 26.03], [4.21, 4.31, 26.02], [4.2, 1.49, 26.02], [5.02, 2.89, 25.23]], "relaxed_positions_A": [[2.51, 1.45, 7.4], [6.64, 3.08, 7.76], [4.36, 1.4, 7.76], [4.05, 4.21, 7.76], [5.02, 2.9, 8.59], [7.53, 4.35, 9.1], [5.86, 4.21, 9.97], [5.74, 1.51, 9.97], [3.46, 2.97, 9.97], [2.51, 1.45, 10.93], [5.02, 2.9, 11.45], [1.69, 0.14, 12.4], [1.79, 2.81, 12.4], [4.05, 1.39, 12.4], [2.51, 4.35, 13.19], [2.51, 1.45, 13.81], [0.82, 1.31, 14.6], [3.23, 2.98, 14.6], [3.48, 0.06, 14.6], [5.02, 2.9, 15.55], [5.02, 0.0, 16.0], [4.2, 1.59, 16.95], [4.3, 4.26, 16.95], [6.56, 2.84, 16.95], [2.51, 1.45, 17.74], [5.02, 2.9, 18.36], [3.33, 2.76, 19.15], [3.23, 0.09, 19.15], [0.97, 1.51, 19.15], [5.02, -0.0, 20.12], [2.51, 1.45, 20.57], [6.71, 3.04, 21.53], [4.3, 1.36, 21.53], [4.05, 4.29, 21.53], [5.02, 2.9, 22.31], [2.51, 4.34, 22.96], [5.84, 4.15, 23.77], [5.7, 1.55, 23.77], [3.52, 2.98, 23.77], [2.51, 1.45, 24.83], [2.51, 1.44, 46.12], [2.51, 4.34, 46.33], [2.51, 4.34, 44.59], [6.68, 2.93, 44.0], [4.16, 4.31, 44.01], [4.22, 1.44, 44.01], [5.02, 2.89, 43.5], [2.51, 1.44, 41.75], [5.02, 2.89, 41.75], [5.02, 2.89, 40.0], [5.81, 1.44, 39.5], [5.87, 4.31, 39.5], [3.37, 2.93, 39.5], [2.51, 4.34, 38.99], [2.51, 1.44, 37.25], [2.51, 4.34, 37.24], [2.51, 4.34, 35.5], [6.67, 2.93, 34.99], [4.16, 4.31, 34.99], [4.22, 1.44, 34.99], [5.02, 2.89, 34.49], [2.51, 1.44, 32.74], [5.02, 2.89, 32.74], [5.02, 2.89, 30.99], [5.81, 1.44, 30.48], [5.87, 4.31, 30.48], [3.37, 2.93, 30.48], [2.51, 4.34, 29.97], [2.51, 1.44, 28.27], [2.51, 4.34, 28.21], [2.51, 4.34, 26.45], [6.64, 2.88, 26.0], [4.22, 4.31, 26.0], [4.19, 1.49, 26.0], [5.02, 2.89, 25.17]], "largest_force_eV_per_A": 0.028}, "notes_on_the_results": {"warnings": ["In the slab of BaAl₂O₄, the elements' potentials have shifted from the bulk's by amounts that differ by 0.28 eV, and their mean places its edges."]}, "run_times": ["structure search with the learned potential PET-MAD and D3 (75 atoms): 181 s on 16 vCPUs (AMD EPYC).", "r²SCAN+rVV10 potentials and edges of a bulk crystal in our DFT code, 2 runs (14 to 20 atoms): 6 to 50 s each on 16 vCPUs (AMD EPYC, Intel Xeon).", "HSE06 band edges of a bulk crystal in our DFT code (20 atoms): 26 s on 60 vCPUs (Intel Xeon).", "HSE06 band edges of a bulk crystal in our DFT code (14 atoms): 11 s on 16 vCPUs (AMD EPYC).", "r²SCAN+rVV10 relaxation of a slab in our DFT code, 5 runs (35 to 75 atoms): 50 to 767 s each on 16 vCPUs (AMD EPYC, Intel Xeon).", "r²SCAN+rVV10 single point of a slab in our DFT code, 5 runs (35 to 75 atoms): 20 to 448 s each on 16 vCPUs (AMD EPYC, Intel Xeon)."]}